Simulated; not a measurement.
{"property": "local vibrational modes of a defect", "host": "bixbyite Sc₂O₃", "formula": "Sc2O3", "defect": "N on a site of O", "symbol": "N_O", "charge": "-1", "space_group_of_the_host": "Ia-3", "series": ["Local modes of an atom on a site of O in bixbyite Sc₂O₃", "Local modes of N_O in bixbyite Sc₂O₃, by charge", "Local modes of N_O(-1) across hosts"], "method": "Every value is calculated by DFT, and not measured, in the plane-wave PAW program VASP 6.6.1, and is in the meta-GGA r²SCAN unless it's under another method's name. The cell has 80 sites, on the lattice of r²SCAN in our DFT code, with one mean-value k-point, a cutoff of 500 eV and the PAW files N_GW_new, O_GW_new and Sc_sv_GW. Its charge has a uniform background, and its forces no correction for that. Each run began with a rough one in PBEsol, from neutral atoms, whose mismatch in charge can set off a BRMIX warning there. The form and spin that it starts from were the lowest at this charge in HSE06, in a search of many sites, shapes and spins in our DFT code, on an earlier build, in which this charge is stable for some Fermi levels. That leaves out states whose carrier spreads into the host's bands. Such a search misses a lower form in about 4% of cases. r²SCAN relaxed that start, and moved the light atom (N#1) by ±0.02 Å along three axes. The other force constants began as the perfect supercell's in r²SCAN, with guessed springs for new bonds. Those that a local mode needs were then calculated, by further moves along it, until at least 95% of it lay along calculated moves. That analysis is by our own code. To compare methods, the screened hybrid HSE06 and the GGAs PBEsol and RPBE were each set to relax the defect in that cell, and to move it there along the highest of those modes, up to three (only the highest of a degenerate set), allowing for a small change in their shape. All keep that one lattice. Each method's own would change its values. There is no dispersion term, spin–orbit coupling, temperature or zero-point expansion of the lattice.", "lab_check": "For modes of heavier atoms, r²SCAN passed a check against 45 measured lines in semiconductors, with none in an oxide. It found no mode for one. Its harmonic values of the rest were 2.0% off on average and 9% at worst, and its changes between defects in one host were 8% off, with the right sign in 269 of the 270 that were over 3%. HSE06 was about 2% off, and PBEsol and RPBE 3 to 4% too low. Over both H and heavier atoms, 45 isotope shifts were 4.6% off. Most of the measured lines were read in abstracts, reviews and tables, and no mode in a gap of the host's bands was among them.", "known_error": "In 95 defects in oxides, nitrides and other crystals with wide gaps, a cell of about twice this size changed local modes by 0.5% on average and 2.6% at most, but for one that relaxed otherwise. A 2×2×2 k-mesh changed those of about 120 defects by 0.2% on average and 3% at most. Harder PAW files at 950 eV changed 115 defects' modes by 0.5% on average and 7% at most. Moving every atom changed three defects' by at most 0.2%. A mode near a band's edge can count as local in one cell and not in another, and one can be missed if it's weakly localised, above all in a gap, or if it lies mostly on a displaced neighbour. Under 1,000 cm⁻¹ HSE06's values, which come from its forces, are now and then rough. ", "definitions": "A local mode here lies outside the perfect crystal's phonon bands (over 1% above their top, or in a gap and 2.5% clear of them), and has at least 30% of its kinetic energy on the light atoms and their neighbours. The defect's other atoms may have modes of their own, which are given apart, and only where they were calculated and lie over 2% above the bands. The point group is that of the atoms within about 3 Å of the defect, to 0.05 Å. Modes that it makes degenerate are given as one, at their mean, since the cell's shape and its k-points can split them, and can lower the point group too. Wavenumbers are harmonic unless they're called anharmonic, and are for each element's commonest isotope. Whether a mode shows in infrared absorption or Raman scattering isn't calculated. A light atom's force constants and own wavenumbers are with every other atom held, along its three principal axes, and aren't lines of a spectrum. Its quartiles are those of the wavenumbers among which its kinetic energy along that axis is shared once all atoms move. Inside the host's bands these are rough, since they rest mostly on the perfect crystal's force constants, and are no sharp lines. A small v is a vacancy.", "structure_in_r²SCAN": {"shape": "One N lies on a 4-fold site of O, with 4 Sc at 2.04 to 2.11 Å.", "point_group": "C1", "atoms_Å": {"N#1": "0.000 0.000 0.000", "Sc#2": "-1.499 0.920 -1.028", "Sc#3": "1.252 0.915 1.357", "Sc#4": "1.262 -1.478 -0.701", "Sc#5": "-1.139 -1.135 1.362"}, "largest_force_left_eV/Å": 0.003}, "electrons_in_r²SCAN": {"net_spin_μB": 0, "least_gap_within_one_spin_at_the_k_point_eV": 3.75, "energies_of_other_net_spins_above_it_unrelaxed_eV": {"2 μB": 3.91}}, "top_of_the_host's_phonon_bands_in_r²SCAN": "703 cm⁻¹, from the force constants of a perfect cell of 160 sites. Those lack the long-range field of the longest longitudinal optical waves, which may lie higher, or in a gap. Without that field a gap among the optical bands can also close, and a mode in it then isn't listed.", "local_modes": [{"r²SCAN_wavenumber_cm⁻¹": 739, "degeneracy": 1, "lies": "5% above the host's phonon bands, but so near them that the longest longitudinal optical waves, which the cell lacks, may reach it", "shares_of_its_kinetic_energy": {"N#1": 0.59, "Sc#2": 0.03}, "moves_for_a_longest_of_1": {"N#1": "0.84 -0.32 0.43", "Sc#2": "-0.11 0.05 -0.06", "Sc#3": "-0.05 0.00 -0.03", "Sc#4": "-0.05 0.03 -0.02", "Sc#5": "-0.06 0.02 -0.01"}, "changes_of_bonds_with_those_moves": {"N#1–Sc#2": 1.11, "N#1–Sc#3": -0.71, "N#1–Sc#4": -0.64}, "direction_of_N#1's_move": "23° from a ⟨111⟩ direction", "isotopes_in_r²SCAN": [{"change": "¹⁵N in place of ¹⁴N at N#1", "wavenumber_cm⁻¹": 726, "shift_cm⁻¹": -13.8}], "by_method_cm⁻¹": {"r²SCAN": 739, "HSE06": 746, "PBEsol": 715, "RPBE": 730}, "methods'_range_as_%_of_their_mean": 4.2}], "light_atoms_in_r²SCAN": [{"atom": "N#1", "neighbours_Å": {"Sc#2": 2.037, "Sc#3": 2.06, "Sc#4": 2.066, "Sc#5": 2.108}, "principal_axes": [{"axis": "-0.84 0.33 -0.43", "force_constant_eV/Å²": 22.4, "own_wavenumber_cm⁻¹": 660, "quartiles_cm⁻¹": [540, 740, 740]}, {"axis": "0.07 0.85 0.53", "force_constant_eV/Å²": 14.1, "own_wavenumber_cm⁻¹": 522, "quartiles_cm⁻¹": [440, 510, 630]}, {"axis": "0.54 0.41 -0.74", "force_constant_eV/Å²": 13.3, "own_wavenumber_cm⁻¹": 509, "quartiles_cm⁻¹": [410, 490, 590]}]}], "bonds_by_method_Å": {"mean from N#1 to Sc#2, Sc#3, Sc#4 and Sc#5": {"r²SCAN": 2.068, "HSE06": 2.065, "PBEsol": 2.067, "RPBE": 2.067}}, "host_crystal": {"primitive_cell_Å": ["4.9169 4.9169 4.9169", "4.9169 -4.9169 -4.9169", "-4.9169 4.9169 -4.9169"], "supercell_matrices": {"80 sites": [[1, 0, 1], [0, 1, 1], [-1, -1, 0]]}}, "run_times": ["r²SCAN relaxation, force constants and local modes, in VASP, in the small cell (80 atoms): 1,265 s on 16 vCPUs (Intel Xeon).", "HSE06 relaxation and displacements, in VASP, in the small cell (80 atoms): 2,102 s on 32 vCPUs (Intel Xeon).", "PBEsol relaxation and displacements, in VASP, in the small cell (80 atoms): 558 s on 16 vCPUs (Intel Xeon).", "RPBE relaxation and displacements, in VASP, in the small cell (80 atoms): 525 s on 16 vCPUs (AMD EPYC).", "r²SCAN single point at another spin, in VASP, in the small cell (80 atoms): 429 s on 16 vCPUs (Intel Xeon)."]}